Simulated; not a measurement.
{"series": "Adsorption of WCl5 on rutile TiO₂(110)", "what_changes": "how the surface is ended", "about": "These values are gathered from the members' own records, and the series may have further members that aren't given here. A pair of members is compared in the methods that have both. The methods disagree on it if two put it in opposite orders, each by more than any stated margin, and it's otherwise too close to tell if one is within that margin. Signs are counted likewise. A percentage is null where the mean size is within the margin. Agreement between methods doesn't show that they're right.", "quantities": [{"quantity": "adsorption energy, in eV", "methods_and_checks": ["Plane-wave PAW DFT, with one adsorbate in a periodic slab's cell. A learned potential proposed the poses, r²SCAN+rVV10 relaxed the best, and the other functionals took its lowest structure, which they relaxed again on metals and left as it was elsewhere, so another form may be lower in them. Each value is for the lowest structure found in which the adsorbate stays whole, counted from the clean slab and the free adsorbate, and is negative for binding. A member that reacted in every start, or in effect in its lowest structure, is missing. Reactions weren't searched for and no barrier was calculated, so a member with no remark on a lower product may be only metastable too. Members can also differ in their cell, as each one's coverage shows, and unlike surfaces in their slab's thickness and in how fully they're ended."], "members": [{"member": "bare rutile TiO₂(110)", "note": "0.9 per nm²; W bonded to the surface's O at 1.90 Å; the search also met a lower product of a reaction, at -3.26 eV in r²SCAN+rVV10; its class is unchecked against measurements; its own record has a doubt", "r²SCAN+rVV10": -1.31, "rev-vdW-DF2": -1.29, "RPBE-D3": -1.32, "HSE06-D3": -1.27}, {"member": "chlorinated rutile TiO₂(110), with 2.6 terminal Cl and 2.6 bridging Cl per nm²", "note": "0.9 per nm²; W bonded to the surface's Cl at 2.51 Å; its class is unchecked against measurements; its own record has a doubt", "r²SCAN+rVV10": -1.2, "rev-vdW-DF2": -1.01, "RPBE-D3": -0.89, "HSE06-D3": -1.52}, {"member": "fluorinated rutile TiO₂(110), with 5.2 terminal F and 5.2 bridging F per nm²", "note": "0.9 per nm²; W bonded to the surface's F at 2.01 Å; counted from a metastable form of the clean slab; this state may have a partly filled band, so its energy may depend more than usual on the coverage; its class is unchecked against measurements; its own record has a doubt", "r²SCAN+rVV10": -1.24, "rev-vdW-DF2": -1.28, "RPBE-D3": -1.23, "HSE06-D3": -0.97}], "agreement": {"margin": 0.05, "all methods": {"on_each_member's_sign": {"agree": 3, "disagree": 0}, "on_each_pair's_order": {"agree": 0, "disagree": 2, "too_close_to_tell": 1}}, "rev-vdW-DF2 against r²SCAN+rVV10": {"on_each_member's_sign": {"agree": 3, "disagree": 0}, "on_each_pair's_order": {"agree": 1, "disagree": 0, "too_close_to_tell": 2}, "mean_difference": 0.0567, "mean_absolute_difference_as_percent_of_the_mean_size": 6.7, "mean_absolute_difference_in_changes_between_members_as_percent_of_their_mean_size": 209.1}, "RPBE-D3 against r²SCAN+rVV10": {"on_each_member's_sign": {"agree": 3, "disagree": 0}, "on_each_pair's_order": {"agree": 2, "disagree": 0, "too_close_to_tell": 1}, "mean_difference": 0.103, "mean_absolute_difference_as_percent_of_the_mean_size": 8.8, "mean_absolute_difference_in_changes_between_members_as_percent_of_their_mean_size": 290.9}, "HSE06-D3 against r²SCAN+rVV10": {"on_each_member's_sign": {"agree": 3, "disagree": 0}, "on_each_pair's_order": {"agree": 1, "disagree": 1, "too_close_to_tell": 1}, "mean_difference": -0.00333, "mean_absolute_difference_as_percent_of_the_mean_size": 16.8, "mean_absolute_difference_in_changes_between_members_as_percent_of_their_mean_size": 536.4}}}]}